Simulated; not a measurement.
{"property": "segregation of a dopant, solute or vacancy to a planar fault", "host": "Ta", "host_structure": "bcc", "fault": "top of the slip by 1/2[1 -1 1] on (1 1 0)", "guest": "Au on a site of Ta", "series": ["Guests on sites of Ta at the top of the slip by 1/2[1 -1 1] on (1 1 0) in bcc Ta"], "definition": "A segregation energy is that of the cell with the guest at a site, less that with it at the reference, 10.6 Å from the fault's middle. A negative one means that the fault binds the guest. The crystal has slipped by 0.50 of the vector, where its energy is highest, so a negative one lowers the barrier to slip.", "method": "r²SCAN, with plane waves and PAW, in a fixed periodic cell of 108 sites, in which the faults lie 21 Å apart and the guest 9.3 Å from its images. The learned potential PET-MAD, which knows no charge, relaxed 15 starts, with the guest or its neighbours pushed off each site. r²SCAN relaxed every atom, from each ideal site, keeping each start's symmetry, with each atomic plane's centre held sideways. The plane waves faded out smoothly about a cutoff of 420 eV, with Gaussian smearing of 0.2 eV, and energies are taken to zero width. It was relaxed on 4×3×1 k-points, and its energy is on 7×6×2 (generalised). The DFT code's search for lower electronic states ran on each final structure, on the coarser mesh, and included magnetic ones. PBEsol and RPBE repeated the main sites as single points on r²SCAN's structures, at 330 and 330 eV. The structures were scaled by 0.993 for PBEsol and 1.010 for RPBE, which brings the pure host to that functional's own volume. There is no spin–orbit coupling, and no vibration or temperature. Neighbours are listed out to 3.49 Å, or to 1.22 times the nearest one's distance if that is more.", "known_errors": "These segregation energies haven't been checked against measurements. Wider or longer cells, or denser k-meshes, moved the energies of ten substitutional solutes in nonmagnetic elemental metals by 0.005 eV (5%) on average, and at most by 0.02. Larger cells weren't tried in compounds. A search with three times the starts and no symmetry changed one of 13 cases drawn at random, none of them an interstitial, by over 0.01 eV. That was Ni in TiN, by 0.06, which can leave its site in several directions. A metal's expansion is an estimate, corrected by the finer mesh's stress and a guessed stiffness, and can differ by 0.05 Å from its relaxed structure's.", "segregation_energy_on_the_site_nearest_the_fault's_middle_eV": {"r2SCAN": 0.108, "PBEsol": 0.133, "RPBE": 0.084}, "agreement": "The methods agree on the sign. They span 0.049, or 45% of their mean size.", "lowest_site_near_the_fault": {"height_ang": -5.91, "segregation_energy_eV": {"r2SCAN": 0.052, "PBEsol": 0.049, "RPBE": 0.049}}, "sites": [{"height_ang": -1.24, "segregation_energy_eV": {"r2SCAN": 0.108, "PBEsol": 0.133, "RPBE": 0.084}, "r2SCAN": {"without_the_guest": {"neighbours_ang": "6 Ta at 2.863, 2 Ta at 2.870, 2 Ta at 3.305, 2 Ta at 3.312", "bader_charge_e": -0.02}, "neighbours_ang": "2 Ta at 2.821, 2 Ta at 2.851, 1 Ta at 2.904, 1 Ta at 2.913, 1 Ta at 2.933, 1 Ta at 2.942, 2 Ta at 3.244, 2 Ta at 3.301", "move_off_the_site_ang": 0.14, "bader_charge_e": -1.61, "segregation_on_the_coarser_mesh_eV": 0.125}}, {"height_ang": -3.59, "segregation_energy_eV": {"r2SCAN": 0.17, "PBEsol": 0.179, "RPBE": 0.147}, "r2SCAN": {"without_the_guest": {"neighbours_ang": "2 Ta at 2.848, 4 Ta at 2.862, 2 Ta at 2.870, 2 Ta at 3.292, 2 Ta at 3.305, 2 Ta at 3.312", "bader_charge_e": 0.02}, "neighbours_ang": "4 Ta at 2.888, 2 Ta at 2.896, 2 Ta at 2.928, 2 Ta at 3.292, 2 Ta at 3.318, 2 Ta at 3.335", "move_off_the_site_ang": 0.02, "bader_charge_e": -1.6, "segregation_on_the_coarser_mesh_eV": 0.184}}, {"height_ang": -5.91, "segregation_energy_eV": {"r2SCAN": 0.052, "PBEsol": 0.049, "RPBE": 0.049}, "r2SCAN": {"without_the_guest": {"neighbours_ang": "2 Ta at 2.848, 4 Ta at 2.862, 2 Ta at 2.867, 2 Ta at 3.292, 4 Ta at 3.307", "bader_charge_e": 0.01}, "neighbours_ang": "4 Ta at 2.896, 4 Ta at 2.900, 4 Ta at 3.311, 2 Ta at 3.324", "move_off_the_site_ang": 0.02, "bader_charge_e": -1.63, "segregation_on_the_coarser_mesh_eV": 0.084}}, {"height_ang": -8.25, "segregation_energy_eV": {"r2SCAN": -0.007}, "r2SCAN": {"without_the_guest": {"neighbours_ang": "6 Ta at 2.862, 2 Ta at 2.867, 6 Ta at 3.306", "bader_charge_e": 0.0}, "neighbours_ang": "4 Ta at 2.899, 4 Ta at 2.904, 4 Ta at 3.320, 2 Ta at 3.323", "move_off_the_site_ang": 0.0, "bader_charge_e": -1.64, "segregation_on_the_coarser_mesh_eV": 0.02}}, {"height_ang": -10.59, "role": "the reference", "stands_at_eV": 0.0, "r2SCAN": {"without_the_guest": {"neighbours_ang": "8 Ta at 2.862, 6 Ta at 3.305", "bader_charge_e": 0.0}, "neighbours_ang": "6 Ta at 2.902, 2 Ta at 2.904, 6 Ta at 3.320", "move_off_the_site_ang": 0.0, "bader_charge_e": -1.64}}], "change_in_the_fault's_energy_for_each_percent_of_those_sites_mJ_per_m2": {"about": "It's an estimate for dilute guests spread at random, with no segregation. One part sums the energies on the 6 atomic planes of Ta nearest the fault, and is uncertain by about 0.9, from the reference alone. The other is from the fault's own stress, as each per cent changes the lattice by −0.035%, taken as alike along all axes.", "r2SCAN": 13.3, "its_parts": {"from_the_sites": 13.7, "from_the_lattice": -0.4}}, "relaxation_volume_at_the_reference_from_the_cell's_pressure_r2SCAN_ang3": -1.9, "clean_fault_r2SCAN": {"energy_mJ_per_m2": 765, "expansion_along_the_normal_ang": 0.14, "volume_for_each_site_ang3": 18.17}, "perfect_crystal_r2SCAN": {"space_group": "Im-3m (229)", "unstrained_cell_to_which_the_indices_refer": {"a_ang": 3.305, "b_ang": 3.305, "c_ang": 3.305, "alpha": 90.0, "beta": 90.0, "gamma": 90.0}, "bulk_modulus_at_fixed_shape_and_sites_GPa": 200}, "structures_r2SCAN": {"about": "The atoms are those nearest the guest, in Å from it, with z along the fault's normal.", "cell_ang": [[7.633, -5.397, 0.0], [1.908, 10.794, 0.0], [-1.431, 0.0, 21.175]], "at_a_height_of_-1.24_ang": ["Au 0.000 0.000 0.000", "Ta -0.990 -1.359 -2.263", "Ta 0.981 1.363 -2.267", "Ta 0.932 -2.687 0.167", "Ta -0.943 2.686 0.174", "Ta 2.902 -0.004 0.107", "Ta -2.910 0.004 0.110", "Ta 1.406 0.028 2.575", "Ta -1.420 -0.018 2.577", "Ta 1.921 -1.364 -2.229", "Ta -1.927 1.365 -2.226", "Ta -1.918 -2.683 0.146", "Ta 1.909 2.690 0.146", "Ta 0.483 2.748 2.657", "Ta -0.490 -2.752 2.655", "Ta 2.368 -2.681 2.625", "Ta -2.380 2.691 2.630", "Ta -0.003 -0.001 -4.536", "Ta -0.002 -4.031 -2.178", "Ta -0.008 4.034 -2.178", "Ta 3.817 1.347 -2.198", "Ta -3.825 -1.346 -2.198", "Ta -3.821 2.698 0.162", "Ta -4.265 0.003 2.627", "Ta 3.333 2.702 2.626", "Ta -3.339 -2.704 2.625", "Ta 0.481 -1.339 4.951", "Ta -0.490 1.339 4.951"], "at_the_reference": ["Au 0.000 0.000 0.000", "Ta 2.899 -0.002 -0.002", "Ta -2.899 0.002 0.002", "Ta -0.970 2.736 -0.001", "Ta 0.969 1.369 -2.369", "Ta -0.969 -1.369 2.369", "Ta 0.970 -2.736 0.001", "Ta 0.968 1.369 2.371", "Ta -0.968 -1.369 -2.371", "Ta 1.916 2.709 -0.001", "Ta -1.916 -2.709 0.001", "Ta -1.916 1.356 -2.348", "Ta 1.916 -1.356 2.348", "Ta -1.917 1.358 2.348", "Ta 1.917 -1.358 -2.348", "Ta 3.808 1.341 2.329", "Ta -3.808 -1.341 -2.329", "Ta -0.005 4.039 -2.330", "Ta 0.005 -4.039 2.330", "Ta -0.003 4.041 2.329", "Ta 3.810 1.343 -2.331", "Ta -3.810 -1.343 2.331", "Ta 0.003 -4.041 -2.329", "Ta 0.000 0.001 -4.665", "Ta 0.000 -0.001 4.665", "Ta 3.816 -2.699 0.000"]}, "run_times": ["r²SCAN relaxation of the perfect crystal, in the DFT code (1 atoms): 18 s on 8 vCPUs (AMD EPYC).", "r²SCAN single points of the perfect crystal, in the DFT code (9 atoms): 131 s on 8 vCPUs (AMD EPYC).", "r²SCAN relaxations and single points along a slip, in the DFT code (9 atoms): 742 s on 16 vCPUs (AMD EPYC).", "a search of a guest's sites and forms on the learned potential PET-MAD (108 atoms): 41 s on 16 vCPUs (AMD EPYC).", "r²SCAN runs of the wide cell without a guest, in the DFT code, 2 runs (108 atoms): 347 to 974 s each on 16 vCPUs (AMD EPYC).", "r²SCAN relaxation and single point of a guest at one site, in the DFT code, 5 runs (108 atoms): 4,025 to 4,960 s each on 16 vCPUs (AMD EPYC 9755, Intel Xeon 6975P-C).", "PBEsol search for the perfect crystal's volume, in the DFT code (1 atoms): 7 s on 8 vCPUs (AMD EPYC).", "PBEsol single points on r²SCAN's structures, in the DFT code, 4 runs (108 atoms): 1,602 to 6,882 s each on 16 vCPUs (AMD EPYC 9755, Intel Xeon).", "RPBE search for the perfect crystal's volume, in the DFT code (1 atoms): 6 s on 8 vCPUs (AMD EPYC).", "RPBE single points on r²SCAN's structures, in the DFT code, 4 runs (108 atoms): 1,222 to 2,251 s each on 16 vCPUs (AMD EPYC, AMD EPYC 9755, Intel Xeon 6975P-C, Intel Xeon Platinum 8488C)."]}